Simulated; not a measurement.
{"formula": "HgCd4Po5", "space_group": "R3m", "property": "Bader charges", "method": {"name": "r²SCAN+rVV10, with Bader's analysis of the density", "program": "our DFT code", "known_error": "In our tests on over 100 crystals, our DFT code's and VASP's mean charges of an element differed by 0.01 e in the median, and by about 0.3 e at most, in perchlorates, where our DFT code's match a calculation with all the electrons."}, "notes": ["Sites are numbered by element in the order of the structure's list, and are given only where an element's atoms differ by 0.05 e or more.", "A Bader charge is not an oxidation state: in a salt it's usually smaller, and in an alloy it also counts how the atoms share the space.", "Our own script averages the atoms' charges, and gives any maximum of the density on a bond between two like atoms of a non-metal or metalloid to those atoms.", "Electrons between the atoms, as in an electride, count as an atom's unless the density has a maximum there.", "The values leave out spin–orbit coupling.", "The remaining notes are on the crystal's structure and ground state.", "Nearly all the compounds of Po from which the hull is built are copies of like elements' compounds, so a missing competing phase is likelier than usual."], "caution": "The crystal's structure or ground state is in some doubt; see the notes after the results.", "structure": {"cell": {"a": 4.747, "c": 58.07}, "sites": [["Hg", "3a", 0, 0, 0], ["Cd", "3a", 0, 0, 0.2], ["Cd", "3a", 0, 0, 0.4001], ["Cd", "3a", 0, 0, 0.5999], ["Cd", "3a", 0, 0, 0.8001], ["Po", "3a", 0, 0, 0.0502], ["Po", "3a", 0, 0, 0.2501], ["Po", "3a", 0, 0, 0.4501], ["Po", "3a", 0, 0, 0.6499], ["Po", "3a", 0, 0, 0.8501]], "relaxed_in": "r²SCAN+rVV10", "starting_structure": "a guess, made by putting other elements into another crystal's structure, with its cell estimated from like compounds, by learned potentials and a fit to DFT's volumes"}, "values": {"mean_charges_e": {"Hg": 0.05, "Cd": 0.49, "Po": -0.4}, "charges_of_unlike_sites_e": {"Po1": -0.38, "Po2": -0.49, "Po3": -0.49, "Po4": -0.15, "Po5": -0.49}, "mean_basin_volumes_Å3": {"Hg": 32.4, "Cd": 26.9, "Po": 47.6}}, "ground_state": {"method": "r²SCAN+rVV10", "program": "our DFT code", "energy_above_hull_meV_per_atom": 7, "magnetic_order": "none"}, "notes_on_the_results": {"notes": ["The remaining notes are on the crystal's structure and ground state.", "The ground state's bands, in r²SCAN+rVV10, touch or overlap only slightly, and that functional can close a real gap."]}, "run_times": {"this_property": ["Our DFT code, r²SCAN+rVV10 single point with Bader charges (10 atoms, 242 k-points): 58 s on 16 vCPUs (Intel Xeon)."]}}